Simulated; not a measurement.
{"formula": "Y2CoIr3", "space_group": "R-3m", "property": "plasma frequency and Fermi velocity", "method": {"name": "r²SCAN", "program": "The DFT code and BoltzTraP2 26.3.1", "known_error": "In our tests on 28 metals, its plasma frequencies missed the measured ones by 13% in the median and were mostly too high, most of all in the magnets Fe and FeSn, at 1.7 and 2.6 times the measured."}, "notes": ["BoltzTraP2 interpolated the bands from 1963 irreducible k-points. The sums over the Fermi surface are at 300 K, without spin–orbit coupling, averaged over magnetic domains. The plasma frequency is Drude's, unscreened. All electrons are taken to have one mean free path λ, which isn't calculated. Correlations that make electrons heavier are left out.", "These are the figures of the magnetic order that is given, and can change much with that order.", "The remaining notes are on the crystal's structure and ground state.", "r²SCAN can give a metal moments that are too large, or that the real one lacks, and can choose the wrong order."], "caution": "The crystal's structure or ground state is in some doubt; see the notes after the results.", "structure": {"cell": {"a": 5.405, "c": 12.28}, "sites": [["Y", "6c", 0, 0, 0.3733], ["Co", "3a", 0, 0, 0], ["Ir", "9d", 0.5, 0, 0.5]], "relaxed_in": "r²SCAN", "starting_structure": "a guess, made by putting other elements into another crystal's structure, and relaxing or resizing it with learned potentials"}, "values": {"plasma_frequency_eV": 2.43, "rms_fermi_velocity_1e5_m_per_s": 2.71, "resistivity_times_mean_free_path_1e-16_ohm_m2": 24.5, "lowest_plasma_frequency_eV": 2.41, "highest_plasma_frequency_eV": 2.47, "resistivity_times_mean_free_path_along_best_axis_1e-16_ohm_m2": 24.5, "resistivity_times_mean_free_path_along_worst_axis_1e-16_ohm_m2": 24.5}, "ground_state": {"method": "r²SCAN", "program": "dft", "energy_above_hull_meV_per_atom": 0, "magnetic_order": "antiferromagnetic"}, "notes_on_the_results": {"notes": ["The plasma frequency is 2.41 eV in the ab plane and 2.47 along c, with a root mean square of 2.43. On their own k-mesh, these sums have 0.53 states per eV and atom at the Fermi level.", "The remaining notes are on the crystal's structure and ground state.", "In its magnetic order, a distortion strains the crystal by up to 0.3%, which is averaged out in the structure that is given."]}, "run_times": {"this_property": ["r²SCAN single point with band energies, 11 runs (12 atoms, 512 k-points, spin-polarised): from 44 s (bands at 115 k-points) to 83 s (bands at 387 k-points) on 16 vCPUs (AMD EPYC), summing to 12 min.", "BoltzTraP2, band interpolation and Boltzmann transport, 4 runs (12 atoms, 16 bands): from 4 s (115 irreducible k-points) to 23 s (1,963 irreducible k-points) on 4 vCPUs (Intel Xeon), summing to 38 s.", "Together these used 3.3 vCPU-hours."]}}